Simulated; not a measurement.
{"reaction": "Mo(CH3O)2Cl2 + CH3OH → Mo(CH3O)3Cl + HCl", "what": "Protolysis in the gas: the CH3O of CH3OH takes the place of Cl on Mo, and that leaves with its H.", "about": "One reaction of two uncharged molecules in the gas. The first is a precursor for atomic layer or chemical vapour deposition, a fragment of one or the product of its earlier exchanges, and the other a co-reactant, etchant, by-product or radical that it may meet. Such reactions run where doses overlap, and are only analogues of those on a surface. The reaction was listed by rule, so the same pair may react faster in another way, and its molecules may never have been made. Each is taken as a monomer, though some, such as BH3 and many of Al's, dimerise. Formulas show which atoms are joined, and no multiple bonds.", "method": {"program": "PySCF 2.15.1, in Gaussian basis sets with density fitting. Elements beyond Kr have scalar-relativistic core potentials, and lighter ones no relativity.", "search": "The learned potential OrbMol-v2 searched each molecule's shapes, conformers and spins. It sought the path from random guesses with the bonds half made, and by drawing the free molecules together, and followed each saddle down on both sides. Isomers of one complex are taken to interconvert freely.", "structures": "The lowest few forms of each molecule and the lowest path's saddles were relaxed in ωB97X-D3(BJ), in def2-TZVP with def2-SVP on C and H. So were that path's intermediates, and the reactants' complex and the deepest one where the potential binds them by over 34 kJ/mol, in one whole spin. That functional also gave the harmonic vibrations (by finite differences), the dipoles, the Mayer bond orders and the Hirshfeld charges, whose free atoms are spherical, spin-restricted Hartree–Fock ones.", "energies": "Single points on those structures in def2-TZVPD, with no counterpoise correction. ωB97M-V is the main method, and each molecule has the spin that is lowest in it. Open shells are unrestricted, and so is a singlet saddle, pair's complex or molecule with a partly filled d shell, where ωB97X-D3(BJ) finds that lower. Those states were tested for stability only in that functional, from which the others start. The d⁰ molecules of Cr, Ru and Os were tested too, unless a doubt says otherwise, but are taken as open shells only where all four functionals prefer that by 8 kJ/mol or more, since exact exchange favours it. Other singlet molecules are restricted and untested. r²SCAN has no exact exchange, and usually puts barriers too low. Spin–orbit coupling is left out, but for the levels of free O, OH and halogen atoms, which are from separate first-order PBE0 runs in our DFT code.", "thermal_terms": "Ideal gases at 1 bar, of rigid rotors with unscaled harmonic vibrations, each in one conformer. The entropy of modes under about 100 cm⁻¹ is damped by Grimme's formula. All the methods share these terms.", "rates": "Transition-state theory from the free reactants over each saddle, with Eckart's tunnelling. That is in series with their meeting, as hard spheres 5 Å across, and with the products' parting, by detailed balance with such a meeting (or for a single product, with its falling apart at kT/h). They're forward rates, in the limit of high pressure, with any complex in a steady state. An error of 10 kJ/mol changes one eightfold at 300 °C. The shared entropies' error can be tenfold too, and isn't in the spread."}, "known_errors": ["Against measurements on small molecules, ωB97M-V missed three of our five marks. Its reaction enthalpies are off by 7 kJ/mol on average (8%) in 27 cases with no transition metal, which passed, and by 20 (24%) in 14 with one, which missed. Its 16 rates of abstraction are off threefold on average, which passed. Its 12 other rates are off twentyfold, and their changes between like cases by 106%, which missed. The worst are its only two of transition metals: Ti(NMe2)4 with NH3 is ten million times too slow, for no known reason, and Fe(CO)4 with H2, which changes spin, 20,000 times too fast. Its 20 activation energies are off by 7 kJ/mol (42%), which missed. In that order CCSD(T), which lacks that Ti case, is off by 6%, 16%, elevenfold, eightfold and 21%. Four more cases have no calculated rate. Nearly all the rates are of silanes and germanes, and none is of Mo, W, Ru, Rh or Ir, nor of an exchange between centres, a silylation, an addition to an oxo or a transfer of O.", "In 47 random cases with a rate, most of them small, a separate search from other random starts gave one over ten times higher in 1 (2%), by 300,000 times, and over ten times lower in 2.", "DFT refines only the potential's lowest saddle for a stage, unless that fails. "], "molecules": {"Mo(CH3O)2Cl2": {"spin": "triplet", "other_spins_over_it_kJ_mol": {"singlet, as one determinant that mixes spins (⟨S²⟩ is 1.00 in ωB97M-V), so the pure spin's gap can be twice this": {"ωB97M-V": 35.6, "PW6B95-D3(BJ)": 32.5, "PBE0-D3(BJ)": 35.1, "r²SCAN-D4": 41.2}}, "reacting_bonds": ["Mo–Cl 2.28 Å, order 1.02"], "charges_e": ["Mo +0.74"], "dipole_D": 3.21, "symmetry_number": 1}, "CH3OH": {"spin": "singlet", "reacting_bonds": ["H–O 0.96 Å, order 0.98"], "dipole_D": 1.78, "symmetry_number": 1}, "Mo(CH3O)3Cl": {"spin": "triplet", "other_spins_over_it_kJ_mol": {"singlet, as one determinant that mixes spins (⟨S²⟩ is 1.00 in ωB97M-V), so the pure spin's gap can be twice this": {"ωB97M-V": 37.6, "PW6B95-D3(BJ)": 34.4, "PBE0-D3(BJ)": 37.1, "r²SCAN-D4": 43.2}}, "reacting_bonds": ["Mo–O 1.87 Å, order 0.94"], "charges_e": ["Mo +0.81"], "dipole_D": 0.29, "symmetry_number": 3}, "HCl": {"spin": "singlet", "reacting_bonds": ["H–Cl 1.28 Å, order 0.99"], "dipole_D": 1.26, "symmetry_number": 1}}, "reaction_enthalpy_at_298_K_kJ_mol": {"ωB97M-V": 21.2, "PW6B95-D3(BJ)": 26.0, "PBE0-D3(BJ)": 26.7, "r²SCAN-D4": 22.4, "range": "5.5 kJ/mol, 23% of their mean size", "signs": "agree"}, "of_which_zero_point_kJ_mol": -10.9, "reaction_entropy_at_298_K_J_mol_K": -25.6, "ωB97M-V_reaction_free_energy_at_1_bar_kJ_mol": {"100 °C": 31.1, "200 °C": 34.2, "300 °C": 37.1, "400 °C": 40.1}, "paths": [{"whole_spin": "triplet", "tries": 76, "path": "The lowest found. A lower one may exist.", "stages": [{"no_barrier": "On the potential the free products can fall together into the reactants' complex with no barrier. ωB97X-D3(BJ) single points at 20 places on that approach, from +3 to -107 kJ/mol over those molecules in their lowest spins, show none over 4 kJ/mol, though one between two of them wouldn't show, and that functional and basis tend to bind more than ωB97M-V does."}], "lowest_complexes_found": [{"what": "the reactants' complex", "enthalpy_over_the_free_reactants_at_298_K_kJ_mol": {"ωB97M-V": -93.9, "PW6B95-D3(BJ)": -84.3, "PBE0-D3(BJ)": -85.0, "r²SCAN-D4": -89.9, "range": "9.6 kJ/mol, 11% of their mean size", "signs": "agree"}, "entropy_at_298_K_J_mol_K": -170.2, "parting": ["Mo–Cl 2.30 Å, order 0.93", "H–O 0.97 Å, order 0.94"], "forming": ["Mo–O 2.23 Å, order 0.31", "H–Cl 2.78 Å, order 0.00"], "charge_on_the_first_reactants_atoms_e": -0.21, "spin_on_them": 1.96}]}], "rates": {"no_saddle": "The methods enter only by the reaction's free energy, so their agreement says nothing of the rate's error.", "°C": [100, 200, 300, 400], "log10_rate_constant_cm3_per_molecule_and_s": {"ωB97M-V": [-13.8, -13.1, -12.7, -12.4], "PW6B95-D3(BJ)": [-14.4, -13.7, -13.1, -12.8], "PBE0-D3(BJ)": [-14.5, -13.7, -13.2, -12.8], "r²SCAN-D4": [-13.9, -13.3, -12.8, -12.5], "range": [0.7, 0.6, 0.5, 0.4]}, "ωB97M-V_log10_chance_per_collision": [-4.4, -3.8, -3.4, -3.1], "ωB97M-V_limited_at_300_°C_by": "the products' parting, so this is only a ceiling, and the need to line up can make the real rate far lower"}, "run_times": ["search over shapes, conformers and spins, with the learned potential OrbMol-v2, 4 runs (2 to 17 atoms): 10 to 82 s each on 4 vCPUs (AMD EPYC, Intel Xeon).", "ωB97X-D3(BJ) relaxations and vibrations, and single points in four functionals, in PySCF, 2 runs (13 to 17 atoms): 3,259 to 3,547 s each on 8 vCPUs (AMD EPYC).", "ωB97X-D3(BJ) relaxations and vibrations, and single points in four functionals, in PySCF, 2 runs (2 to 6 atoms): 8 to 31 s each on 4 vCPUs (AMD EPYC).", "search for a reaction's path, with the learned potential OrbMol-v2 (19 atoms): 542 s on 16 vCPUs (AMD EPYC).", "ωB97X-D3(BJ) single points along a path, in PySCF (19 atoms): 1,659 s on 16 vCPUs (AMD EPYC).", "ωB97X-D3(BJ) relaxation of a complex, its vibrations, and single points in four functionals, in PySCF (19 atoms): 2,498 s on 16 vCPUs (AMD EPYC)."]}